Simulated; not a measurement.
{"formula": "Ba3Ga2As4", "space_group": "C2/c", "property": "orbital make-up of the electronic states", "method": {"name": "r²SCAN+rVV10, with Löwdin's projections of the states", "program": "our DFT code", "known_error": "In our tests on 61 crystals, our DFT code and VASP agreed within 0.05 eV on a centre and 1 point on a share nine times in ten, but another choice of orbitals often changes a share by 10 to 60% of itself, and typically moves a centre by 0.1 eV, or by 0.3 for an early metal's d and 0.7 for a metal's p."}, "notes": ["Our DFT code projects the states on free atoms' orbitals, made orthogonal by Löwdin's method, and our own script averages over energy, so counts and shares are approximate.", "A shell's centre is the mean energy of the middle 80% of its filled states, over all its element's atoms, and its marks are the means around their 10% and 90% points. Its count includes its share of the bonds, so a formally empty shell has one too.", "Energies are from the valence-band top, and states are counted down to −17 eV. A shell may have gaps between its marks, so its centre is a mean and needn't be a level. Weight in a distant band can pull a mark far out, and the centre too.", "The shares of the highest filled and the lowest empty state are means over any states that are degenerate with them. Those within 0.3 eV can differ, since a flatter band nearby can outweigh that state.", "The rest of the states lies in shells that aren't named, such as most elements' outer s, or in no orbital, as between the atoms. Most metals' empty p shells aren't projected on, so their neighbours' counts and shares take in part of that weight.", "The empty d shell of Ba is projected on for the shares, and not for the counts.", "The d shell of Ba is wide enough to take in part of the neighbours' states, so its weight in the filled states can be too high.", "These states are calculated without spin–orbit coupling, which would split Ba 5p.", "The remaining notes are on the crystal's structure and ground state.", "The gap in r²SCAN+rVV10 is typically 20 to 30% too narrow, by our tests."], "structure": {"cell": {"a": 13.88, "b": 10.774, "c": 7.183, "beta": 94.09}, "sites": [["Ba", "4e", 0, 0.1028, 0.25], ["Ba", "8f", 0.131, 0.3743, 0.5767], ["Ga", "8f", 0.203, 0.1206, 0.9343], ["As", "8f", 0.1205, 0.3174, 0.0319], ["As", "8f", 0.1628, 0.0771, 0.596]], "relaxed_in": "r²SCAN+rVV10", "starting_structure": "a guess, made by putting other elements into another crystal's structure, and relaxing or resizing it with learned potentials"}, "values": {"filled_shells": {"Ba 5p": {"electrons_per_atom": 6.0, "centre_eV": -13.43, "lower_mark_eV": -13.8, "upper_mark_eV": -12.4}, "Ga 4s": {"electrons_per_atom": 1.1, "centre_eV": -6.88, "lower_mark_eV": -11.3, "upper_mark_eV": -4.4}, "Ga 4p": {"electrons_per_atom": 2.0, "centre_eV": null, "lower_mark_eV": null, "upper_mark_eV": -1.5}, "As 4s": {"electrons_per_atom": 1.6, "centre_eV": -9.99, "lower_mark_eV": -12.0, "upper_mark_eV": -6.3}, "As 4p": {"electrons_per_atom": 4.3, "centre_eV": -1.86, "lower_mark_eV": -5.0, "upper_mark_eV": -0.6}}, "shares_within_0.3_eV_of_the_valence_band_top_percent": {"As 4p": 86, "Ba 5d": 7, "Ga 4p": 3, "As 4s": 1, "the rest": 4}, "shares_within_0.3_eV_of_the_conduction_band_bottom_percent": {"Ba 5d": 50, "Ga 4s": 16, "As 4p": 16, "Ga 4p": 6, "As 4s": 3, "the rest": 9}, "shares_of_the_highest_filled_state_percent": {"As 4p": 90, "Ba 5d": 4, "Ga 4p": 3, "As 4s": 1, "the rest": 3}, "shares_of_the_lowest_empty_state_percent": {"Ba 5d": 40, "Ga 4s": 20, "As 4p": 16, "As 4s": 6, "Ga 4p": 3, "the rest": 15}}, "ground_state": {"method": "r²SCAN+rVV10", "program": "our DFT code", "energy_above_hull_meV_per_atom": 12, "magnetic_order": "none"}, "notes_on_the_results": {"notes": ["Part of Ga 4p lies far down, among the s bands, which pull its lower mark down to −11.1 eV, and can pull its centre too, which comes out at −4.66 eV, so neither is given as a value.", "The highest energy at which Ba 5p holds most of the states is −12.91 eV, and the next band begins 1.25 eV above that."]}, "run_times": {"this_property": ["Our DFT code, r²SCAN+rVV10 single point with density of states, 2 runs (18 atoms, 36 k-points, 392-point k-mesh for the density of states): 67 to 83 s each on 16 vCPUs (AMD EPYC).", "Of these, the runs added for the analysis of the shells (methods run: r²SCAN+rVV10) used 22 vCPU-minutes.", "Of these, the runs added for the analysis of the band edges (methods run: r²SCAN+rVV10) used 18 vCPU-minutes.", "A calculation may also rest on runs that weren't added for it."]}}